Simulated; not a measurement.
{"formula": "SrSnV2O8", "space_group": "C2/c", "property": "elastic stiffness", "method": {"name": "r²SCAN, from the stresses under strains of about 1% with the atoms relaxed, at 0 K", "program": "dft", "known_error": "In our tests of r²SCAN on semiconductors and insulators without moments, the bulk modulus was typically 6% from the measured one (167 crystals), and the shear modulus 4%, mostly too high (57)."}, "notes": ["The constants are the independent ones, in Voigt's notation, with x along a and y in the plane of a and b.", "The first three moduli are a polycrystal's, as Hill's means of Reuss's and Voigt's bounds, and they give the sound speeds and the Debye temperature. The hydrostatic bulk modulus is a single crystal's, in the limit of zero pressure. The minimum conductivity is Cahill's estimate of what vibrations alone would carry in the same solid fully disordered, at high temperature, and isn't the crystal's.", "An elastically stable crystal can still have unstable vibrations.", "The values leave out spin–orbit coupling.", "The remaining notes are on the crystal's structure and ground state.", "In our tests on thirteen oxides of pentavalent V, the gap in r²SCAN was from 13% narrower than the measured one to 30% wider, and more often wider."], "structure": {"cell": {"a": 16.718, "b": 5.669, "c": 8.583, "beta": 118.91}, "sites": [["Sr", "4e", 0, 0.6724, 0.25], ["Sn", "4c", 0.25, 0.25, 0], ["V", "8f", 0.1404, 0.2327, 0.2611], ["O", "8f", 0.0396, 0.2804, 0.087], ["O", "8f", 0.1375, 0.0408, 0.8557], ["O", "8f", 0.1589, 0.4722, 0.4033], ["O", "8f", 0.2254, 0.2254, 0.2083]], "relaxed_in": "r²SCAN", "starting_structure": "a guess, made by putting other elements into another crystal's structure, and relaxing or resizing it with learned potentials"}, "values": {"bulk_modulus_GPa": 62.0, "shear_modulus_GPa": 33.6, "young_modulus_GPa": 85.4, "poisson_ratio": 0.27, "elastically_stable": true, "elastic_constants_GPa": {"C11": 85.5, "C12": 49.1, "C13": 28.4, "C22": 165, "C23": 52.0, "C33": 102, "C44": 40.5, "C55": 24.7, "C66": 40.2, "C15": 15.0, "C25": 7.2, "C35": 2.9, "C46": 11.2}, "density_g_per_cm3": 4.07, "hydrostatic_bulk_modulus_GPa": 55.9, "bulk_modulus_bounds_GPa": [55.9, 68.0], "shear_modulus_bounds_GPa": [31.3, 36.0], "universal_anisotropy_index": 0.97, "bulk_over_shear_modulus": 1.84, "young_moduli_along_x_y_z_GPa": [62.3, 123, 83.6], "linear_compressibilities_along_x_y_z_per_TPa": [10.0, 1.34, 6.5], "longitudinal_sound_speed_km_per_s": 5.12, "transverse_sound_speed_km_per_s": 2.88, "mean_sound_speed_km_per_s": 3.2, "debye_temperature_K": 388, "minimum_lattice_thermal_conductivity_W_per_m_K": 1.0}, "ground_state": {"method": "r²SCAN", "program": "dft", "energy_above_hull_meV_per_atom": 0, "magnetic_order": "none"}, "run_times": {"this_property": ["r²SCAN relaxation in a fixed cell for the elastic constants, 9 runs (24 atoms, 60 k-points): from 10 s (1 step) to 32 s (5 steps) on 16 vCPUs (AMD EPYC), summing to 3.5 min."]}}